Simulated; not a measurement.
{"material": "Pm-3n W(111) on Fm-3m Mg₂Sn(111)", "family": "metals on semiconductors and insulators", "design": {"substrate": "Mg2Sn", "film": "W Pm-3n", "fit": 1}, "method": "One abrupt interface between two stoichiometric slabs in vacuum, at 0 K, with the film strained to the substrate. Indices are on the axes of each space group's standard setting. Each crystal was relaxed beforehand in r²SCAN+rVV10 in VASP. The learned potential PET-MAD ranked its faces and endings, and with D3 chose the arrangement, and but for magnetic metals and some other magnets set the film's thinning and inner displacements and each slab's far face, which DFT holds as they are. r²SCAN+rVV10 in our DFT code (PAW, 480 eV, dipole correction) relaxed up to 6 Å on each side of the interface, and the same atoms of each slab alone, for up to three pairs of endings. The values are those of the pair with the highest work of separation less the cost of its two cuts, which is the potential's less what the bare slabs gain in DFT. Band edges are those of the unstrained bulk crystals in HSE06, plus any spin–orbit shift from r²SCAN in VASP, lined up by the atoms' potentials in each slab's middle, and followed to the interface along any field there.", "check_against_measurements": {"summary": "The barriers were compared with published measurements on 249 pairs, whatever face was measured and with a pair's two barriers related by its measured gap, and were 0.45 eV off for electrons and 0.53 for holes (root mean square), with the largest misses on wide gaps. Their differences between two substrates under one metal beat predicting none, though for electrons only narrowly without the gaps of over 5 eV, but those between two metals on one substrate didn't: they were 0.44 eV off against 0.38, though 70% of those measured at 0.2 eV or more had the right sign. The works were compared with those of 62 pairs, mostly from liquid drops on ceramics or glass and then raised by 28% (the median by which the solid metals' calculated surface energies exceed their liquids' measured surface tensions), and were 0.76 J/m² too high on average, most of all on nitrides, SiC and diamond, and their differences were worse than predicting none (1.04 against 0.54 J/m²). The dipole is unchecked. Where two metals' barriers were calculated to differ by 0.65 eV or more, the measured difference was typically a third of that, so a ranking of metals is the calculation's, and may not hold in real contacts. The 25 electron barriers that were calculated at 0.6 eV or less, with 1.5 eV or more for holes, were 0.5 eV too low on average. About a fifth of the library was added after this comparison: most of its magnets, ordered alloys and semimetals, every crystal of over 24 atoms, and those with Pr, Nd or a noble gas. Eleven electron barriers with those metals, seven of them Cr's, were then 0.77 eV off, or 0.43 without Cr on BN, which was 2.2 eV too low. Three more were stopped unfinished.", "properties": {"electron barrier": {"bar": "missed, with an error in a change of substrate of 0.63 eV, against a bar of 0.40 and 1.31 for predicting no change", "least_change_taken_as_resolved": "0.65 eV"}, "hole barrier": {"bar": "missed, with an error in a change of substrate of 0.80 eV, against a bar of 0.40 and 1.71 for predicting no change", "least_change_taken_as_resolved": "0.8 eV"}}, "failed": {"a barrier's change between two metals on one substrate": "an error of 0.44 eV, against a bar of 0.40 and 0.38 for predicting no change", "work of separation": "an error in a change of 1.04 J/m², against a bar of 0.45 and 0.54 for predicting no change"}}, "known_limit": "Against measurements of liquid metals on crystals with a gap, this method's works of separation did worse than predicting no change. They are those of ideal, clean faces, and can be many times the measured ones, above all on diamond, SiC and nitrides. Our DFT code often warns that a k-mesh, which is shifted off Γ, lacks the crystal's symmetry. For 107 bulk crystals with that warning, the HSE06 gaps were within 0.1 eV of VASP's. Its effect on the slabs is untested.", "warnings": ["Nothing tests whether the two crystals would react, or whether this interface could be grown. Other faces, endings or oxygen contents can give very different values."], "caution": "Some of these results are doubtful; see the notes after them.", "substrate": {"formula": "Mg2Sn", "space_group": "Fm-3m", "lattice_lengths_A": [6.737, 6.737, 6.737], "face": "(111)", "cells_in_the_ending": 1, "outer_planes_before_relaxing": "Mg, Sn at 1.0 Å, Mg at 1.9 Å", "hse06_gap_eV": 0.04, "r2scan_rvv10_gap_without_spin_orbit_coupling_eV": 0.2, "spin_orbit_coupling_included": true, "bare_ionisation_energy_eV": 3.21, "bare_electron_affinity_eV": 3.17}, "film": {"formula": "W", "space_group": "Pm-3n", "lattice_lengths_A": [5.037, 5.037, 5.037], "face": "(111)", "cells_in_the_ending": 1, "outer_planes_before_relaxing": "W₃, W at 0.7 Å, W₃ at 1.5 Å, W at 2.2 Å", "note": "The lattice lengths are the unstrained crystal's, and the bare levels the strained film's.", "bare_work_function_eV": 4.45}, "fit": "3 cells of W(111) on 7 of Mg₂Sn(111), with [1-21] along [2-31], in 137.6 Å² and 222 atoms; the film is strained by +2.2% and +2.2% in the plane and −1.8% along its normal", "values": {"electron_barrier_eV": 0.22, "hole_barrier_eV": -0.18, "work_of_separation_J_per_m2": 2.79, "shortest_distance_across_A": 2.66, "interface_dipole_eV": 1.05}, "standard_errors": {"electron_barrier_eV": 0.2, "hole_barrier_eV": 0.2, "interface_dipole_eV": 0.2}, "definitions": {"electron_barrier_eV": "The substrate's conduction edge less the Fermi level.", "hole_barrier_eV": "The Fermi level less the substrate's valence edge.", "work_of_separation_J_per_m2": "The energy to part the interface into two relaxed slabs, with the film still strained.", "shortest_distance_across_A": "The shortest distance between an atom of the substrate and one of the film.", "interface_dipole_eV": "How far joining raises the film's levels against the substrate's, from where a common vacuum level puts them.", "standard_errors": "Rough allowances for tied endings, a field in a slab, charge in r²SCAN's bands or a semimetal's gap on the k-mesh. They aren't statistical, and leave out the method's own error."}, "search": ["the learned potential PET-MAD, with D3's dispersion, relaxed 64 placings of 2 pairs of endings, and has a work of separation of 2.85 J/m² for this one", "Mg₂Sn ends, before relaxing and in one cell of its face, in Mg, Sn at 1.0 Å, Mg at 1.9 Å", "W ends, before relaxing and in one cell of its face, in W₃, W at 0.7 Å, W₃ at 1.5 Å, W at 2.2 Å"], "other_endings": ["in the same DFT with W ending in W, W₃ at 0.7 Å, W at 1.5 Å, W₃ at 2.2 Å, which ranks 0.29 J/m² behind: electron barrier 0.04 eV, hole barrier 0.00 eV, dipole +1.06 eV and work of separation 2.57 J/m² (its joined cell's furthest atom, of Sn, moved 1.23 Å; less sure, for a negative barrier and a rearranged joined cell)"], "bonding": "shortest distance across 2.66 Å (W–Mg, the film's atom first); contacts within 1.17 times their covalent radii and 0.7 Å of both atoms' shortest: W–Mg 37.1 per nm² at 2.66–3.32 Å, W–Sn 15.3 per nm² at 2.81–3.39 Å", "structure": {"cell_A": [[-2.382, 12.377, 0.0], [-9.528, -8.252, 0.0], [0.0, 0.0, 46.08]], "symbols": "Mg Sn Mg Mg Sn Mg Mg Sn Mg Mg Sn Mg Mg Sn Mg Mg Sn Mg Mg Sn Mg Mg Sn Mg Mg Sn Mg Mg Sn Mg Mg Sn Mg Mg Sn Mg Mg Sn Mg Mg Sn Mg Mg Sn Mg Mg Sn Mg Mg Sn Mg Mg Sn Mg Mg Sn Mg Mg Sn Mg Mg Sn Mg Mg Sn Mg Mg Sn Mg Mg Sn Mg Mg Sn Mg Mg Sn Mg Mg Sn Mg Mg Sn Mg Mg Sn Mg Mg Sn Mg Mg Sn Mg Mg Sn Mg Mg Sn Mg Mg Sn Mg Mg Sn Mg Mg Sn Mg Mg Sn Mg Mg Sn Mg Mg Sn Mg Mg Sn Mg Mg Sn Mg Mg Sn Mg W W W W W W W W W W W W W W W W W W W W W W W W W W W W W W W W W W W W W W W W W W W W W W W W W W W W W W W W W W W W W W W W W W W W W W W W W W W W W W W W W W W W W W W W W W W W W W W W", "substrate_atoms": 126, "positions_from_the_learned_potential_A": [[-7.14, -4.13, 6.59], [-4.76, -2.75, 7.24], [-7.14, -1.38, 8.33], [-4.76, -2.75, 10.21], [-7.15, -1.38, 11.22], [-7.15, -4.13, 12.19], [-7.15, -1.38, 14.14], [-7.15, -4.13, 15.11], [-4.76, -2.75, 16.08], [-7.15, -4.13, 18.03], [-4.76, -2.75, 19.0], [-7.15, -1.38, 19.97], [-4.76, -2.75, 21.92], [-7.15, -1.38, 22.89], [-7.04, -4.11, 24.06], [-7.14, -1.38, 26.54], [-7.64, -4.21, 27.36], [-3.23, -2.75, 28.31], [-9.53, -0.0, 6.59], [-7.15, 1.37, 7.24], [-9.53, 2.75, 8.33], [-7.14, 1.37, 10.21], [-9.53, 2.75, 11.22], [-9.53, -0.0, 12.19], [-9.53, 2.75, 14.14], [-9.53, -0.0, 15.11], [-7.15, 1.38, 16.08], [-9.53, -0.0, 18.03], [-7.15, 1.38, 19.0], [-9.53, 2.75, 19.97], [-7.15, 1.38, 21.92], [-9.53, 2.75, 22.89], [-9.57, -0.1, 24.06], [-9.51, 2.8, 25.7], [-9.35, 0.47, 27.36], [-7.92, 2.72, 28.31], [-4.76, -0.0, 6.59], [-2.38, 1.37, 7.24], [-4.76, 2.75, 8.33], [-2.38, 1.37, 10.21], [-4.76, 2.75, 11.22], [-4.76, -0.0, 12.19], [-4.76, 2.75, 14.14], [-4.76, -0.0, 15.11], [-2.38, 1.38, 16.08], [-4.76, -0.0, 18.03], [-2.38, 1.38, 19.0], [-4.76, 2.75, 19.97], [-2.38, 1.38, 21.92], [-4.76, 2.75, 22.89], [-4.83, 0.09, 24.06], [-5.25, 2.52, 27.37], [-4.45, -0.38, 27.36], [-2.22, 1.8, 27.6], [-7.14, 4.13, 6.59], [-4.76, 5.5, 7.24], [-7.14, 6.87, 8.33], [-4.76, 5.5, 10.21], [-7.15, 6.88, 11.22], [-7.15, 4.13, 12.19], [-7.15, 6.88, 14.14], [-7.15, 4.13, 15.11], [-4.76, 5.5, 16.08], [-7.15, 4.13, 18.03], [-4.76, 5.5, 19.0], [-7.15, 6.88, 19.97], [-4.76, 5.5, 21.92], [-7.15, 6.88, 22.89], [-7.09, 4.14, 23.53], [-7.11, 7.41, 27.37], [-7.12, 4.39, 26.21], [-4.76, 5.51, 26.87], [-11.91, 4.13, 6.59], [-9.53, 5.5, 7.24], [-9.53, -5.5, 8.33], [-9.53, 5.5, 10.21], [-9.53, -5.5, 11.22], [0.0, 0.0, 12.19], [-9.53, -5.5, 14.14], [0.0, 0.0, 15.11], [-9.53, 5.5, 16.08], [0.0, 0.0, 18.03], [-9.53, 5.5, 19.0], [-9.53, -5.5, 19.97], [-9.53, 5.5, 21.92], [-9.53, -5.5, 22.89], [-0.0, -0.0, 23.83], [-9.58, -5.51, 25.7], [-0.0, 0.0, 26.81], [-9.25, 5.16, 27.6], [-2.38, 4.13, 6.59], [-9.53, -2.75, 7.24], [-2.38, 6.87, 8.33], [-9.53, -2.75, 10.21], [-2.38, 6.88, 11.22], [-2.38, 4.13, 12.19], [-2.38, 6.88, 14.14], [-2.38, 4.13, 15.11], [-9.53, -2.75, 16.08], [-2.38, 4.13, 18.03], [-9.53, -2.75, 19.0], [-2.38, 6.88, 19.97], [-9.53, -2.75, 21.92], [-2.38, 6.88, 22.89], [-2.42, 4.16, 23.53], [-1.94, 6.58, 27.37], [-2.61, 4.03, 26.21], [-10.3, -4.08, 28.31], [-4.76, 8.25, 6.59], [-2.38, 9.63, 7.24], [-2.38, -1.38, 8.33], [-2.38, 9.63, 10.21], [-2.38, -1.38, 11.22], [-4.76, 8.25, 12.19], [-2.38, -1.38, 14.14], [-4.76, 8.25, 15.11], [-2.38, 9.63, 16.08], [-4.76, 8.25, 18.03], [-2.38, 9.63, 19.0], [-2.38, -1.38, 19.97], [-2.38, 9.63, 21.92], [-2.38, -1.38, 22.89], [-4.78, 8.2, 23.53], [-2.35, -1.41, 25.7], [-4.56, 8.11, 26.21], [-2.82, 9.56, 27.6], [-4.77, 5.5, 39.49], [-1.81, 5.58, 38.85], [-3.82, 9.78, 38.86], [-8.69, 1.15, 38.86], [-1.59, 8.26, 38.33], [-3.57, 4.19, 37.66], [-6.5, 5.12, 37.66], [-4.23, 7.2, 37.66], [-3.18, -2.75, 36.88], [-2.74, 9.62, 36.19], [-9.37, 0.32, 36.19], [-2.2, 6.58, 36.19], [-4.77, 5.51, 35.48], [-4.38, 8.27, 34.77], [-9.71, 2.41, 34.77], [-7.36, 4.46, 34.77], [-1.59, 8.26, 34.04], [-5.94, 6.87, 33.32], [-3.0, 5.84, 33.32], [-5.36, 3.81, 33.32], [-3.17, -2.75, 32.6], [-9.95, -1.35, 31.92], [-3.34, 7.92, 31.93], [-10.53, 1.7, 31.93], [-4.77, 5.51, 31.2], [-2.02, 5.49, 30.49], [-3.76, 9.98, 30.49], [-8.53, 1.06, 30.51], [-11.05, -0.01, 29.71], [-3.65, 4.03, 29.19], [-6.6, 5.28, 29.19], [-4.04, 7.21, 29.19], [-7.15, -1.37, 39.49], [-4.19, -1.3, 38.85], [-6.2, 2.9, 38.86], [-1.54, 2.53, 38.86], [-3.97, 1.38, 38.33], [-5.95, -2.68, 37.66], [-8.89, -1.76, 37.66], [-6.62, 0.32, 37.66], [-7.95, 2.75, 36.88], [-5.13, 2.74, 36.19], [-2.22, 1.7, 36.19], [-4.58, -0.3, 36.19], [-7.15, -1.37, 35.48], [-6.76, 1.39, 34.77], [-2.57, 3.79, 34.77], [-9.74, -2.42, 34.77], [-3.98, 1.38, 34.04], [-8.33, -0.01, 33.32], [-5.38, -1.04, 33.32], [-7.74, -3.07, 33.32], [-7.94, 2.76, 32.6], [-2.8, 0.02, 31.93], [-5.73, 1.05, 31.92], [-3.39, 3.07, 31.93], [-7.15, -1.37, 31.23], [-4.36, -1.39, 30.51], [-6.15, 3.13, 30.49], [-1.4, 2.4, 30.49], [-4.02, 1.34, 29.71], [-6.09, -2.72, 29.17], [-8.84, -1.61, 29.17], [-6.51, 0.22, 29.16], [-0.01, 0.0, 39.49], [-8.95, 4.2, 38.85], [-8.58, -3.97, 38.86], [-6.31, 8.03, 38.86], [-6.36, -5.5, 38.33], [-10.72, 2.82, 37.66], [-1.74, -0.38, 37.66], [-9.0, -6.56, 37.66], [-0.8, 4.13, 36.88], [-7.51, -4.13, 36.19], [-6.98, 7.2, 36.19], [-9.34, 5.2, 36.19], [-0.01, 0.0, 35.48], [-9.15, -5.48, 34.77], [-4.95, -3.09, 34.77], [-2.59, -1.04, 34.77], [-6.36, -5.49, 34.04], [-1.18, 1.37, 33.33], [-10.15, 4.47, 33.33], [-2.98, 10.69, 33.33], [-0.8, 4.13, 32.6], [-7.57, 5.53, 31.93], [-8.11, -5.83, 31.93], [-5.76, -3.81, 31.92], [-0.0, 0.01, 31.21], [-9.14, 4.14, 30.49], [-8.56, -3.78, 30.51], [-6.13, 7.89, 30.49], [-6.36, -5.43, 29.71], [-10.77, 2.75, 29.18], [-1.77, -0.3, 29.18], [-8.91, -6.56, 29.18]], "relaxed_positions_A": [[-7.14, -4.13, 6.59], [-4.76, -2.75, 7.24], [-7.14, -1.38, 8.33], [-4.76, -2.75, 10.21], [-7.15, -1.38, 11.22], [-7.15, -4.13, 12.19], [-7.15, -1.38, 14.14], [-7.15, -4.13, 15.11], [-4.76, -2.75, 16.08], [-7.15, -4.13, 18.03], [-4.76, -2.75, 19.0], [-7.15, -1.38, 19.97], [-4.76, -2.75, 21.92], [-7.15, -1.38, 22.89], [-7.08, -4.14, 23.99], [-7.15, -1.38, 26.66], [-7.68, -4.24, 27.45], [-3.21, -2.77, 28.34], [-9.53, -0.0, 6.59], [-7.15, 1.37, 7.24], [-9.53, 2.75, 8.33], [-7.14, 1.37, 10.21], [-9.53, 2.75, 11.22], [-9.53, 0.0, 12.19], [-9.53, 2.75, 14.14], [-9.53, 0.0, 15.11], [-7.15, 1.38, 16.08], [-9.53, 0.0, 18.03], [-7.15, 1.38, 19.0], [-9.53, 2.75, 19.97], [-7.15, 1.38, 21.92], [-9.53, 2.75, 22.89], [-9.57, -0.05, 23.99], [-9.5, 2.81, 25.72], [-9.36, 0.52, 27.45], [-7.91, 2.74, 28.34], [-4.76, -0.0, 6.59], [-2.38, 1.37, 7.24], [-4.76, 2.75, 8.33], [-2.38, 1.37, 10.21], [-4.76, 2.75, 11.22], [-4.76, 0.0, 12.19], [-4.76, 2.75, 14.14], [-4.76, 0.0, 15.11], [-2.38, 1.38, 16.08], [-4.76, 0.0, 18.03], [-2.38, 1.38, 19.0], [-4.76, 2.75, 19.97], [-2.38, 1.38, 21.92], [-4.76, 2.75, 22.89], [-4.79, 0.07, 23.99], [-5.26, 2.49, 27.37], [-4.4, -0.4, 27.46], [-2.2, 1.82, 27.67], [-7.14, 4.13, 6.59], [-4.76, 5.5, 7.24], [-7.14, 6.87, 8.33], [-4.76, 5.5, 10.21], [-7.15, 6.88, 11.22], [-7.15, 4.13, 12.19], [-7.15, 6.88, 14.14], [-7.15, 4.13, 15.11], [-4.76, 5.5, 16.08], [-7.15, 4.13, 18.03], [-4.76, 5.5, 19.0], [-7.15, 6.88, 19.97], [-4.76, 5.5, 21.92], [-7.15, 6.88, 22.89], [-7.09, 4.14, 23.54], [-7.13, 7.44, 27.37], [-7.13, 4.47, 26.23], [-4.76, 5.51, 26.9], [-11.91, 4.13, 6.59], [-9.53, 5.5, 7.24], [-9.53, -5.5, 8.33], [-9.53, 5.5, 10.21], [-9.53, -5.5, 11.22], [0.0, 0.0, 12.19], [-9.53, -5.5, 14.14], [0.0, 0.0, 15.11], [-9.53, 5.5, 16.08], [0.0, 0.0, 18.03], [-9.53, 5.5, 19.0], [-9.53, -5.5, 19.97], [-9.53, 5.5, 21.92], [-9.53, -5.5, 22.89], [0.0, 0.0, 23.86], [-9.59, -5.5, 25.72], [-0.01, 0.01, 26.91], [-9.25, 5.13, 27.67], [-2.38, 4.13, 6.59], [-9.53, -2.75, 7.24], [-2.38, 6.87, 8.33], [-9.53, -2.75, 10.21], [-2.38, 6.88, 11.22], [-2.38, 4.13, 12.19], [-2.38, 6.88, 14.14], [-2.38, 4.13, 15.11], [-9.53, -2.75, 16.08], [-2.38, 4.13, 18.03], [-9.53, -2.75, 19.0], [-2.38, 6.88, 19.97], [-9.53, -2.75, 21.92], [-2.38, 6.88, 22.89], [-2.42, 4.17, 23.54], [-1.9, 6.58, 27.37], [-2.68, 3.98, 26.23], [-10.33, -4.08, 28.34], [-4.76, 8.25, 6.59], [-2.38, 9.63, 7.24], [-2.38, -1.38, 8.33], [-2.38, 9.63, 10.21], [-2.38, -1.38, 11.22], [-4.76, 8.25, 12.19], [-2.38, -1.38, 14.14], [-4.76, 8.25, 15.11], [-2.38, 9.63, 16.08], [-4.76, 8.25, 18.03], [-2.38, 9.63, 19.0], [-2.38, -1.38, 19.97], [-2.38, 9.63, 21.92], [-2.38, -1.38, 22.89], [-4.78, 8.2, 23.54], [-2.35, -1.42, 25.72], [-4.49, 8.08, 26.23], [-2.85, 9.57, 27.66], [-4.77, 5.51, 39.49], [-1.81, 5.58, 38.86], [-3.82, 9.78, 38.86], [-8.69, 1.16, 38.86], [-1.59, 8.26, 38.33], [-3.57, 4.19, 37.67], [-6.5, 5.12, 37.67], [-4.23, 7.2, 37.66], [-3.18, -2.75, 36.88], [-2.74, 9.62, 36.19], [-9.37, 0.32, 36.19], [-2.19, 6.58, 36.19], [-4.77, 5.51, 35.48], [-4.38, 8.27, 34.78], [-9.71, 2.42, 34.78], [-7.36, 4.46, 34.78], [-1.59, 8.25, 34.07], [-5.95, 6.89, 33.34], [-2.99, 5.84, 33.34], [-5.37, 3.8, 33.34], [-3.17, -2.75, 32.6], [-9.95, -1.36, 31.93], [-3.35, 7.91, 31.95], [-10.54, 1.7, 31.95], [-4.77, 5.51, 31.21], [-2.02, 5.49, 30.5], [-3.77, 9.98, 30.51], [-8.53, 1.06, 30.53], [-11.1, -0.02, 29.78], [-3.66, 4.05, 29.2], [-6.58, 5.28, 29.2], [-4.04, 7.2, 29.2], [-7.15, -1.37, 39.49], [-4.19, -1.3, 38.86], [-6.2, 2.9, 38.86], [-1.54, 2.53, 38.86], [-3.97, 1.38, 38.33], [-5.95, -2.68, 37.67], [-8.89, -1.75, 37.67], [-6.62, 0.32, 37.66], [-7.95, 2.76, 36.88], [-5.13, 2.75, 36.19], [-2.22, 1.7, 36.19], [-4.58, -0.29, 36.19], [-7.15, -1.37, 35.48], [-6.76, 1.4, 34.78], [-2.57, 3.79, 34.78], [-9.74, -2.42, 34.78], [-3.98, 1.38, 34.07], [-8.34, 0.02, 33.34], [-5.36, -1.03, 33.34], [-7.75, -3.09, 33.34], [-7.94, 2.77, 32.6], [-2.8, 0.03, 31.95], [-5.75, 1.06, 31.93], [-3.4, 3.08, 31.95], [-7.15, -1.36, 31.25], [-4.36, -1.39, 30.53], [-6.16, 3.13, 30.5], [-1.4, 2.41, 30.51], [-4.02, 1.37, 29.78], [-6.07, -2.76, 29.21], [-8.87, -1.61, 29.22], [-6.5, 0.25, 29.21], [-0.01, 0.01, 39.49], [-8.95, 4.21, 38.86], [-8.58, -3.97, 38.86], [-6.31, 8.03, 38.86], [-6.35, -5.49, 38.33], [-10.71, 2.82, 37.67], [-1.74, -0.38, 37.67], [-9.0, -6.55, 37.66], [-0.8, 4.13, 36.88], [-7.51, -4.13, 36.19], [-6.98, 7.2, 36.19], [-9.34, 5.21, 36.19], [-0.01, 0.01, 35.48], [-9.15, -5.48, 34.78], [-4.95, -3.08, 34.78], [-2.59, -1.04, 34.78], [-6.35, -5.49, 34.07], [-1.18, 1.39, 33.34], [-10.13, 4.47, 33.34], [-2.99, 10.68, 33.34], [-0.8, 4.13, 32.6], [-7.56, 5.54, 31.95], [-8.11, -5.83, 31.95], [-5.75, -3.79, 31.93], [-0.0, 0.01, 31.2], [-9.14, 4.14, 30.51], [-8.55, -3.77, 30.53], [-6.13, 7.9, 30.5], [-6.35, -5.46, 29.78], [-10.74, 2.73, 29.22], [-1.8, -0.31, 29.22], [-8.91, -6.52, 29.21]], "largest_force_eV_per_A": 0.04}, "notes_on_the_results": {"warnings": ["r²SCAN all but closes Mg₂Sn's gap, so its edges are less sure.", "The Fermi level has reached r²SCAN's own valence band, whose carriers hold it back, so the barriers are less sure. The edges are read just behind the relaxed atoms.", "A negative barrier's size isn't reliable, since the edges were corrected after the charge had settled, and the k-mesh misses the band's extremum. It means that there is little or no barrier, and that the other is about the gap.", "The joined cell has rearranged, moving an atom of Mg in Mg₂Sn by 1.7 Å, and another search could end elsewhere."]}, "run_times": ["structure search with the learned potential PET-MAD and D3 (222 atoms): 450 s on 16 vCPUs (Intel Xeon).", "r²SCAN+rVV10 potentials and edges of a bulk crystal in our DFT code (3 atoms): 4 s on 16 vCPUs (AMD EPYC).", "HSE06 band edges of a bulk crystal in our DFT code (3 atoms): 6 s on 16 vCPUs (AMD EPYC).", "r²SCAN+rVV10 relaxation of a slab in our DFT code, 5 runs (96 to 222 atoms): 150 to 2,868 s each on 16 vCPUs (AMD EPYC, Intel Xeon).", "r²SCAN+rVV10 single point of a slab in our DFT code, 2 runs (222 atoms): 535 to 735 s each on 60 vCPUs (AMD EPYC, Intel Xeon).", "r²SCAN+rVV10 single point of a slab in our DFT code, 3 runs (96 to 126 atoms): 190 to 362 s each on 16 vCPUs (AMD EPYC)."]}